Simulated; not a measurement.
{"formula": "Sr3Pd7Ga2", "space_group": "R-3m", "property": "Bader charges", "method": {"name": "r²SCAN, with Bader's analysis of the density", "program": "our DFT code", "known_error": "In our tests on over 100 crystals, our DFT code's and VASP's mean charges of an element differed by 0.01 e in the median, and by about 0.3 e at most, in perchlorates, where our DFT code's match a calculation with all the electrons."}, "notes": ["Sites are numbered by element in the order of the structure's list, and are given only where an element's atoms differ by 0.05 e or more.", "A Bader charge is not an oxidation state: in a salt it's usually smaller, and in an alloy it also counts how the atoms share the space.", "Our own script averages the atoms' charges, and gives any maximum of the density on a bond between two like atoms of a non-metal or metalloid to those atoms.", "Electrons between the atoms, as in an electride, count as an atom's unless the density has a maximum there."], "structure": {"cell": {"a": 5.668, "c": 25.238}, "sites": [["Sr", "3a", 0, 0, 0], ["Sr", "6c", 0, 0, 0.141], ["Pd", "3b", 0, 0, 0.5], ["Pd", "18h", 0.1655, 0.8345, 0.4095], ["Ga", "6c", 0, 0, 0.3323]], "relaxed_in": "r²SCAN", "starting_structure": "a guess, made by putting other elements into another crystal's structure, and relaxing or resizing it with learned potentials"}, "values": {"mean_charges_e": {"Sr": 1.35, "Pd": -0.7, "Ga": 0.41}, "charges_of_unlike_sites_e": {"Sr1": 1.38, "Sr2": 1.33}, "mean_basin_volumes_Å3": {"Sr": 18.4, "Pd": 21.6, "Ga": 13.8}}, "ground_state": {"method": "r²SCAN", "program": "our DFT code", "energy_above_hull_meV_per_atom": 0, "magnetic_order": "none"}, "run_times": {"this_property": ["Our DFT code, r²SCAN single point with Bader charges (12 atoms, 392 k-points): 32 s on 4 vCPUs (AMD EPYC)."]}}